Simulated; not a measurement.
{"formula": "Cs2HgF6", "space_group": "P6_3mc", "property": "orbital make-up of the electronic states", "method": {"name": "r²SCAN, with Löwdin's projections of the states", "program": "our DFT code", "known_error": "In our tests on 61 crystals, our DFT code and VASP agreed within 0.05 eV on a centre and 1 point on a share nine times in ten, but another choice of orbitals often changes a share by 10 to 60% of itself, and typically moves a centre by 0.1 eV, or by 0.3 for an early metal's d and 0.7 for a metal's p."}, "notes": ["Our DFT code projects the states on free atoms' orbitals, made orthogonal by Löwdin's method, and our own script averages over energy, so counts and shares are approximate.", "A shell's centre is the mean energy of the middle 80% of its filled states, over all its element's atoms, and its marks are the means around their 10% and 90% points. Its count includes its share of the bonds, so a formally empty shell has one too.", "What a shell has below the lowest energy that is counted, as in the 2s bands of N, O and F, is left out, so its count can be short.", "Energies are from the valence-band top, and states are counted down to −12 eV, or −17 for Cs 5p and Hg 5d. A shell may have gaps between its marks, so its centre is a mean and needn't be a level. Weight in a distant band can pull a mark far out, and the centre too.", "The shares of the highest filled and the lowest empty state are means over any states that are degenerate with them. Those within 0.3 eV can differ, since a flatter band nearby can outweigh that state.", "The rest of the states lies in shells that aren't named, such as most elements' outer s, or in no orbital, as between the atoms. Most metals' empty p shells aren't projected on, so their neighbours' counts and shares take in part of that weight.", "The empty d shell of Cs isn't projected on, so the other atoms' shares take in part of that weight.", "These states are calculated without spin–orbit coupling, which would split Cs 5p and Hg 5d.", "The remaining notes are on the crystal's structure and ground state.", "The gap of a halide in r²SCAN is typically 25 to 35% too narrow, by our tests.", "r²SCAN can choose the wrong magnetic order, or give one to a crystal that really has none."], "caution": "The crystal's structure or ground state is in some doubt; see the notes after the results.", "structure": {"cell": {"a": 6.415, "c": 10.229}, "sites": [["Cs", "2a", 0, 0, 0], ["Cs", "2b", "1/3", "2/3", 0.2304], ["Hg", "2b", "1/3", "2/3", 0.8448], ["F", "6c", 0.174, 0.826, 0.7378], ["F", "6c", 0.4848, 0.5152, 0.9643]], "relaxed_in": "r²SCAN", "starting_structure": "a guess, made by putting other elements into another crystal's structure, and relaxing or resizing it with learned potentials"}, "values": {"filled_shells": {"Cs 5p": {"electrons_per_atom": 6.0, "centre_eV": -4.57, "lower_mark_eV": -5.0, "upper_mark_eV": -3.6}, "Hg 5d": {"electrons_per_atom": 9.3, "centre_eV": -5.53, "lower_mark_eV": -6.6, "upper_mark_eV": -1.8}, "F 2p": {"electrons_per_atom": 5.6, "centre_eV": -1.67, "lower_mark_eV": -4.3, "upper_mark_eV": -0.9}}, "shares_within_0.3_eV_of_the_valence_band_top_percent": {"F 2p": 71, "Hg 5d": 28, "the rest": 2}, "shares_within_0.3_eV_of_the_conduction_band_bottom_percent": {"F 2p": 70, "Hg 5d": 28, "the rest": 2}, "shares_of_the_highest_filled_state_percent": {"F 2p": 71, "Hg 5d": 28, "the rest": 1}, "shares_of_the_lowest_empty_state_percent": {"F 2p": 70, "Hg 5d": 28, "the rest": 2}}, "ground_state": {"method": "r²SCAN", "program": "our DFT code", "energy_above_hull_meV_per_atom": 0, "magnetic_order": "antiferromagnetic"}, "notes_on_the_results": {"notes": ["The highest energy at which Cs 5p holds most of the states is −4.24 eV, and the next band begins 0.20 eV above that.", "The remaining notes are on the crystal's structure and ground state.", "Learned potentials relaxed some other structures of this formula and put them higher, and DFT didn't calculate them, so one may still be lower."]}, "run_times": {"this_property": ["Our DFT code, r²SCAN single point with density of states (36 atoms, 36 k-points, 270-point k-mesh for the density of states, spin-polarised): 3.7 min on 16 vCPUs (Intel Xeon)."]}}